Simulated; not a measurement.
{"material": "Fm-3m TiC(100) on Fm-3m PbTe(100)", "family": "metals on semiconductors and insulators", "design": {"substrate": "PbTe", "film": "TiC", "fit": 1}, "method": "One abrupt interface between two stoichiometric slabs in vacuum, at 0 K, with the film strained to the substrate. Indices are on the axes of each space group's standard setting. Each crystal was relaxed beforehand in r²SCAN+rVV10 in VASP. The learned potential PET-MAD ranked its faces and endings, and with D3 chose the arrangement, and but for magnetic metals and some other magnets set the film's thinning and inner displacements and each slab's far face, which DFT holds as they are. r²SCAN+rVV10 in our DFT code (PAW, 480 eV, dipole correction) relaxed up to 6 Å on each side of the interface, and the same atoms of each slab alone, for up to three pairs of endings. The values are those of the pair with the highest work of separation less the cost of its two cuts, which is the potential's less what the bare slabs gain in DFT. Band edges are those of the unstrained bulk crystals in HSE06, plus any spin–orbit shift, lined up by the atoms' potentials in each slab's middle, and followed to the interface along any field there. The spin–orbit shifts of PbTe are HSE06's own, on that build. They're how far the whole zone's edges move, against the mean potential, when the coupling is turned on.", "check_against_measurements": {"summary": "The barriers were compared with published measurements on 249 pairs, whatever face was measured and with a pair's two barriers related by its measured gap, and were 0.45 eV off for electrons and 0.53 for holes (root mean square), with the largest misses on wide gaps. Their differences between two substrates under one metal beat predicting none, though for electrons only narrowly without the gaps of over 5 eV, but those between two metals on one substrate didn't: they were 0.44 eV off against 0.38, though 70% of those measured at 0.2 eV or more had the right sign. The works were compared with those of 62 pairs, mostly from liquid drops on ceramics or glass and then raised by 28% (the median by which the solid metals' calculated surface energies exceed their liquids' measured surface tensions), and were 0.76 J/m² too high on average, most of all on nitrides, SiC and diamond, and their differences were worse than predicting none (1.04 against 0.54 J/m²). The dipole is unchecked. Where two metals' barriers were calculated to differ by 0.65 eV or more, the measured difference was typically a third of that, so a ranking of metals is the calculation's, and may not hold in real contacts. The 25 electron barriers that were calculated at 0.6 eV or less, with 1.5 eV or more for holes, were 0.5 eV too low on average. About a fifth of the library was added after this comparison: most of its magnets, ordered alloys and semimetals, every crystal of over 24 atoms, and those with Pr, Nd or a noble gas. Eleven electron barriers with those metals, seven of them Cr's, were then 0.77 eV off, or 0.43 without Cr on BN, which was 2.2 eV too low. Three more were stopped unfinished.", "properties": {"electron barrier": {"bar": "missed, with an error in a change of substrate of 0.63 eV, against a bar of 0.40 and 1.31 for predicting no change", "least_change_taken_as_resolved": "0.65 eV"}, "hole barrier": {"bar": "missed, with an error in a change of substrate of 0.80 eV, against a bar of 0.40 and 1.71 for predicting no change", "least_change_taken_as_resolved": "0.8 eV"}}, "failed": {"a barrier's change between two metals on one substrate": "an error of 0.44 eV, against a bar of 0.40 and 0.38 for predicting no change", "work of separation": "an error in a change of 1.04 J/m², against a bar of 0.45 and 0.54 for predicting no change"}}, "known_limit": "Against measurements of liquid metals on crystals with a gap, this method's works of separation did worse than predicting no change. They are those of ideal, clean faces, and can be many times the measured ones, above all on diamond, SiC and nitrides. Our DFT code often warns that a k-mesh, which is shifted off Γ, lacks the crystal's symmetry. For 107 bulk crystals with that warning, the HSE06 gaps were within 0.1 eV of VASP's. Its effect on the slabs is untested.", "warnings": ["Nothing tests how far the two crystals would react in time, or whether this interface could be grown. Other faces, endings or oxygen contents can give very different values."], "caution": "Some of these results are doubtful; see the notes after them.", "substrate": {"formula": "PbTe", "space_group": "Fm-3m", "lattice_lengths_A": [6.508, 6.508, 6.508], "face": "(100)", "cells_in_the_ending": 1, "outer_planes_before_relaxing": "PbTe, PbTe at 3.3 Å", "on_the_relaxed_bare_face": "each element's outermost atom lies at a depth of 0.0 Å for Te and 0.2 Å for Pb", "hse06_gap_eV": 0.2, "r2scan_rvv10_gap_without_spin_orbit_coupling_eV": 1.03, "spin_orbit_coupling_included": true, "bare_ionisation_energy_eV": 4.72, "bare_electron_affinity_eV": 4.52}, "film": {"formula": "TiC", "space_group": "Fm-3m", "lattice_lengths_A": [4.326, 4.326, 4.326], "face": "(100)", "cells_in_the_ending": 1, "outer_planes_before_relaxing": "TiC, TiC at 2.2 Å", "on_the_relaxed_bare_face": "each element's outermost atom lies at a depth of 0.0 Å for C and 0.1 Å for Ti", "note": "The lattice lengths are the unstrained crystal's, and the bare levels the strained film's.", "bare_work_function_eV": 4.57}, "fit": "9 cells of TiC(100) on 4 of PbTe(100), with [01-1] along [011], in 84.7 Å² and 164 atoms; the film is strained by +0.3% and +0.3% in the plane and +0.1% along its normal", "values": {"electron_barrier_eV": null, "hole_barrier_eV": null, "work_of_separation_J_per_m2": 0.7, "shortest_distance_across_A": 2.17, "interface_dipole_eV": null}, "standard_errors": {"electron_barrier_eV": null, "hole_barrier_eV": null, "interface_dipole_eV": null}, "definitions": {"electron_barrier_eV": "The substrate's conduction edge less the Fermi level.", "hole_barrier_eV": "The Fermi level less the substrate's valence edge.", "work_of_separation_J_per_m2": "The energy to part the interface into two relaxed slabs, with the film still strained.", "shortest_distance_across_A": "The shortest distance between an atom of the substrate and one of the film.", "interface_dipole_eV": "How far joining raises the film's levels against the substrate's, from where a common vacuum level puts them.", "standard_errors": "Rough allowances for tied endings, a field in a slab, charge in r²SCAN's bands or a semimetal's gap on the k-mesh. They aren't statistical, and leave out the method's own error."}, "search": ["the learned potential PET-MAD, with D3's dispersion, relaxed 32 placings, and has a work of separation of 0.88 J/m² for this one", "PbTe ends, before relaxing and in one cell of its face, in PbTe, PbTe at 3.3 Å", "TiC ends, before relaxing and in one cell of its face, in TiC, TiC at 2.2 Å"], "other_endings": [], "bonding": "shortest distance across 2.17 Å (C–Te, the film's atom first); contacts within 1.17 times their covalent radii and 0.7 Å of both atoms' shortest: C–Te 1.2 per nm² at 2.17 Å, Ti–Te 5.9 per nm² at 3.08–3.43 Å, Ti–Pb 4.7 per nm² at 3.14–3.15 Å", "structure": {"cell_A": [[9.203, 0.0, 0.0], [0.0, 9.203, 0.0], [0.0, 0.0, 48.0]], "symbols": "Pb Te Pb Te Pb Te Pb Te Pb Te Pb Te Pb Te Pb Te Pb Te Pb Te Pb Te Pb Te Pb Te Pb Te Pb Te Pb Te Pb Te Pb Te Pb Te Pb Te Pb Te Pb Te Pb Te Pb Te Pb Te Pb Te Pb Te Pb Te Ti C Ti C Ti C Ti C Ti C Ti C Ti C Ti C Ti C Ti C Ti C Ti C Ti C Ti C Ti C Ti C Ti C Ti C Ti C Ti C Ti C Ti C Ti C Ti C Ti C Ti C Ti C Ti C Ti C Ti C Ti C Ti C Ti C Ti C Ti C Ti C Ti C Ti C Ti C Ti C Ti C Ti C Ti C Ti C Ti C Ti C Ti C Ti C Ti C Ti C Ti C Ti C Ti C Ti C", "substrate_atoms": 56, "positions_from_the_learned_potential_A": [[9.2, 0.01, 7.54], [2.3, 2.3, 7.39], [2.3, 2.3, 10.51], [9.2, 9.2, 10.61], [0.0, 0.0, 13.9], [2.3, 2.3, 13.9], [2.3, 2.3, 17.16], [0.0, 0.0, 17.16], [0.0, 0.0, 20.41], [2.3, 2.3, 20.41], [2.27, 2.27, 23.74], [9.19, 9.18, 23.6], [0.08, 8.92, 27.18], [2.24, 2.2, 26.88], [9.2, 4.61, 7.54], [2.3, 6.9, 7.39], [2.3, 6.9, 10.51], [9.2, 4.6, 10.61], [0.0, 4.6, 13.9], [2.3, 6.9, 13.9], [2.3, 6.9, 17.16], [0.0, 4.6, 17.16], [0.0, 4.6, 20.41], [2.3, 6.9, 20.41], [2.28, 6.88, 23.53], [9.19, 4.58, 23.59], [0.08, 4.62, 27.18], [2.24, 6.77, 26.71], [4.6, 0.01, 7.54], [6.9, 2.3, 7.39], [6.91, 2.3, 10.51], [4.6, 9.2, 10.61], [4.6, 0.0, 13.9], [6.9, 2.3, 13.9], [6.9, 2.3, 17.16], [4.6, 0.0, 17.16], [4.6, 0.0, 20.41], [6.9, 2.3, 20.41], [6.88, 2.28, 23.51], [4.59, 9.18, 23.61], [4.39, 8.93, 27.18], [6.83, 2.17, 27.75], [4.6, 4.61, 7.54], [6.9, 6.9, 7.39], [6.91, 6.9, 10.51], [4.6, 4.6, 10.61], [4.6, 4.6, 13.9], [6.9, 6.9, 13.9], [6.9, 6.9, 17.16], [4.6, 4.6, 17.16], [4.6, 4.6, 20.41], [6.9, 6.9, 20.41], [6.88, 6.86, 23.74], [4.59, 4.57, 23.6], [4.4, 4.62, 27.18], [6.85, 6.79, 26.88], [3.76, 5.21, 40.51], [2.23, 6.74, 40.61], [2.23, 6.74, 38.43], [3.76, 5.21, 38.44], [3.76, 5.21, 36.28], [2.23, 6.74, 36.29], [2.23, 6.75, 34.12], [3.76, 5.21, 34.11], [3.75, 5.22, 31.98], [2.23, 6.74, 31.89], [2.23, 6.75, 29.74], [3.78, 5.19, 29.69], [6.83, 5.21, 40.51], [5.3, 6.74, 40.61], [5.3, 6.74, 38.43], [6.83, 5.21, 38.44], [6.83, 5.21, 36.28], [5.3, 6.74, 36.29], [5.29, 6.74, 34.13], [6.83, 5.21, 34.13], [6.83, 5.22, 32.01], [5.28, 6.74, 31.94], [5.34, 6.75, 29.87], [6.83, 5.19, 29.86], [0.69, 5.21, 40.51], [8.36, 6.74, 40.61], [8.36, 6.74, 38.43], [0.69, 5.21, 38.44], [0.69, 5.21, 36.28], [8.36, 6.74, 36.29], [8.37, 6.74, 34.13], [0.7, 5.21, 34.11], [0.71, 5.22, 31.97], [8.38, 6.74, 31.94], [8.32, 6.75, 29.87], [0.68, 5.19, 29.68], [3.76, 2.14, 40.51], [2.23, 3.67, 40.61], [2.23, 3.68, 38.43], [3.76, 2.14, 38.44], [3.76, 2.14, 36.28], [2.23, 3.67, 36.29], [2.23, 3.68, 34.13], [3.76, 2.14, 34.13], [3.75, 2.15, 32.01], [2.23, 3.69, 31.94], [2.23, 3.63, 29.86], [3.79, 2.14, 29.86], [6.83, 2.14, 40.51], [5.3, 3.67, 40.61], [5.3, 3.68, 38.43], [6.83, 2.14, 38.44], [6.83, 2.14, 36.28], [5.3, 3.67, 36.29], [5.29, 3.68, 34.14], [6.83, 2.14, 34.13], [6.83, 2.15, 32.05], [5.29, 3.68, 31.99], [5.29, 3.68, 29.96], [6.83, 2.14, 29.9], [0.69, 2.14, 40.51], [8.36, 3.67, 40.61], [8.36, 3.68, 38.43], [0.69, 2.14, 38.44], [0.69, 2.14, 36.28], [8.36, 3.67, 36.29], [8.37, 3.68, 34.14], [0.7, 2.14, 34.13], [0.7, 2.15, 32.01], [8.37, 3.68, 31.99], [8.37, 3.68, 29.96], [0.67, 2.14, 29.86], [3.76, 8.28, 40.51], [2.23, 0.61, 40.61], [2.23, 0.61, 38.43], [3.76, 8.28, 38.44], [3.76, 8.28, 36.28], [2.23, 0.61, 36.29], [2.23, 0.6, 34.13], [3.76, 8.27, 34.11], [3.75, 8.27, 31.98], [2.23, 0.6, 31.95], [2.23, 0.66, 29.88], [3.78, 8.3, 29.69], [6.83, 8.28, 40.51], [5.3, 0.61, 40.61], [5.3, 0.61, 38.43], [6.83, 8.28, 38.44], [6.83, 8.28, 36.28], [5.3, 0.61, 36.29], [5.29, 0.6, 34.14], [6.83, 8.27, 34.13], [6.83, 8.27, 32.01], [5.29, 0.6, 31.99], [5.29, 0.61, 29.97], [6.83, 8.3, 29.86], [0.69, 8.28, 40.51], [8.36, 0.61, 40.61], [8.36, 0.61, 38.43], [0.69, 8.28, 38.44], [0.69, 8.28, 36.28], [8.36, 0.61, 36.29], [8.37, 0.6, 34.14], [0.7, 8.27, 34.11], [0.7, 8.27, 31.97], [8.37, 0.6, 31.99], [8.37, 0.61, 29.97], [0.67, 8.3, 29.69]], "relaxed_positions_A": [[9.2, 0.01, 7.54], [2.3, 2.3, 7.39], [2.3, 2.3, 10.51], [9.2, 9.2, 10.61], [0.0, 0.0, 13.9], [2.3, 2.3, 13.9], [2.3, 2.3, 17.16], [0.0, 0.0, 17.16], [0.0, 0.0, 20.41], [2.3, 2.3, 20.41], [2.28, 2.26, 23.68], [9.18, 9.17, 23.7], [0.08, 8.95, 27.08], [2.25, 2.22, 26.84], [9.2, 4.61, 7.54], [2.3, 6.9, 7.39], [2.3, 6.9, 10.51], [9.2, 4.6, 10.61], [0.0, 4.6, 13.9], [2.3, 6.9, 13.9], [2.3, 6.9, 17.16], [0.0, 4.6, 17.16], [0.0, 4.6, 20.41], [2.3, 6.9, 20.41], [2.29, 6.88, 23.5], [9.19, 4.56, 23.67], [0.09, 4.63, 27.1], [2.25, 6.81, 26.68], [4.6, 0.01, 7.54], [6.9, 2.3, 7.39], [6.91, 2.3, 10.51], [4.6, 9.2, 10.61], [4.6, 0.0, 13.9], [6.9, 2.3, 13.9], [6.9, 2.3, 17.16], [4.6, 0.0, 17.16], [4.6, 0.0, 20.41], [6.9, 2.3, 20.41], [6.89, 2.29, 23.47], [4.6, 9.18, 23.71], [4.42, 8.96, 27.07], [6.85, 2.2, 27.69], [4.6, 4.61, 7.54], [6.9, 6.9, 7.39], [6.91, 6.9, 10.51], [4.6, 4.6, 10.61], [4.6, 4.6, 13.9], [6.9, 6.9, 13.9], [6.9, 6.9, 17.16], [4.6, 4.6, 17.16], [4.6, 4.6, 20.41], [6.9, 6.9, 20.41], [6.88, 6.86, 23.68], [4.59, 4.56, 23.68], [4.4, 4.63, 27.09], [6.86, 6.8, 26.84], [3.77, 5.22, 40.53], [2.23, 6.75, 40.63], [2.23, 6.76, 38.45], [3.77, 5.22, 38.46], [3.77, 5.22, 36.31], [2.23, 6.75, 36.31], [2.23, 6.76, 34.16], [3.76, 5.22, 34.13], [3.75, 5.23, 32.0], [2.23, 6.75, 31.92], [2.23, 6.76, 29.76], [3.79, 5.2, 29.72], [6.83, 5.22, 40.53], [5.3, 6.75, 40.63], [5.3, 6.76, 38.45], [6.83, 5.22, 38.46], [6.83, 5.22, 36.31], [5.3, 6.75, 36.31], [5.3, 6.76, 34.16], [6.83, 5.22, 34.15], [6.83, 5.23, 32.02], [5.29, 6.76, 31.97], [5.34, 6.76, 29.89], [6.83, 5.21, 29.86], [0.7, 5.22, 40.53], [8.37, 6.75, 40.63], [8.37, 6.76, 38.45], [0.7, 5.22, 38.46], [0.7, 5.22, 36.31], [8.37, 6.75, 36.31], [8.37, 6.76, 34.15], [0.7, 5.22, 34.13], [0.71, 5.23, 32.0], [8.38, 6.76, 31.97], [8.33, 6.76, 29.88], [0.68, 5.2, 29.71], [3.77, 2.15, 40.53], [2.23, 3.69, 40.63], [2.23, 3.69, 38.45], [3.77, 2.15, 38.46], [3.77, 2.16, 36.31], [2.23, 3.69, 36.31], [2.23, 3.69, 34.15], [3.76, 2.15, 34.15], [3.76, 2.16, 32.02], [2.23, 3.7, 31.96], [2.23, 3.65, 29.88], [3.79, 2.15, 29.86], [6.83, 2.15, 40.53], [5.3, 3.69, 40.63], [5.3, 3.69, 38.45], [6.83, 2.15, 38.46], [6.83, 2.16, 36.31], [5.3, 3.69, 36.31], [5.3, 3.69, 34.16], [6.83, 2.15, 34.14], [6.83, 2.15, 32.05], [5.3, 3.69, 32.0], [5.3, 3.7, 29.96], [6.83, 2.15, 29.86], [0.7, 2.15, 40.53], [8.37, 3.69, 40.63], [8.37, 3.69, 38.45], [0.7, 2.15, 38.46], [0.7, 2.16, 36.31], [8.37, 3.69, 36.31], [8.37, 3.69, 34.16], [0.7, 2.15, 34.15], [0.71, 2.16, 32.02], [8.37, 3.69, 32.0], [8.37, 3.69, 29.96], [0.68, 2.15, 29.86], [3.77, 8.29, 40.53], [2.23, 0.62, 40.63], [2.23, 0.62, 38.45], [3.77, 8.29, 38.46], [3.77, 8.29, 36.31], [2.23, 0.62, 36.31], [2.23, 0.62, 34.16], [3.76, 8.29, 34.13], [3.75, 8.28, 32.0], [2.23, 0.61, 31.97], [2.23, 0.66, 29.89], [3.79, 8.31, 29.73], [6.83, 8.29, 40.53], [5.3, 0.62, 40.63], [5.3, 0.62, 38.45], [6.83, 8.29, 38.46], [6.83, 8.29, 36.31], [5.3, 0.62, 36.31], [5.29, 0.61, 34.16], [6.83, 8.29, 34.15], [6.83, 8.28, 32.02], [5.3, 0.62, 32.0], [5.29, 0.61, 29.96], [6.83, 8.31, 29.86], [0.7, 8.29, 40.53], [8.37, 0.62, 40.63], [8.37, 0.62, 38.45], [0.7, 8.29, 38.46], [0.7, 8.29, 36.31], [8.37, 0.62, 36.31], [8.37, 0.62, 34.16], [0.7, 8.29, 34.13], [0.71, 8.28, 32.0], [8.37, 0.62, 32.0], [8.38, 0.61, 29.96], [0.68, 8.31, 29.73]], "largest_force_eV_per_A": 0.054}, "notes_on_the_results": {"warnings": ["Spin–orbit coupling may close or invert PbTe's gap, so its edges may be out by a few tenths of an eV.", "The comparison with measurements had no search of the whole zone, and took every spin–orbit shift from r²SCAN, so it doesn't test how the edges of PbTe are found here."], "why_null": "Values of electron_barrier_eV, hole_barrier_eV and interface_dipole_eV that aren't known to be sound are left out."}, "run_times": ["structure search with the learned potential PET-MAD and D3 (164 atoms): 132 s on 16 vCPUs (AMD EPYC).", "r²SCAN+rVV10 potentials and edges of a bulk crystal in our DFT code (2 atoms): 8 s on 16 vCPUs (Intel Xeon).", "HSE06 band edges of a bulk crystal in our DFT code (2 atoms): 7 s on 16 vCPUs (AMD EPYC).", "r²SCAN+rVV10 relaxation of a slab in our DFT code, 3 runs (56 to 164 atoms): 27 to 588 s each on 16 vCPUs (AMD EPYC, Intel Xeon).", "r²SCAN+rVV10 single point of a slab in our DFT code (164 atoms): 321 s on 60 vCPUs (Intel Xeon).", "r²SCAN+rVV10 single point of a slab in our DFT code, 2 runs (56 to 108 atoms): 46 to 109 s each on 16 vCPUs (AMD EPYC, Intel Xeon).", "HSE06 band edges of PbTe, at listed points and over the zone, in our DFT code (2 atoms): 8 s on 16 vCPUs (AMD EPYC).", "HSE06 band edges of PbTe over the zone, without and with spin–orbit coupling, each started from r²SCAN, in our DFT code (2 atoms): 23 s on 16 vCPUs (Intel Xeon)."]}